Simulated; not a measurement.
{"property": "segregation of a dopant, solute or vacancy to a planar fault", "host": "RuAl", "host_structure": "B2", "fault": "antiphase boundary on (1 1 2), with a shift of 1/2[1 1 -1]", "guest": "Ta on a site of Ru", "series": ["Guests on sites of Ru at the antiphase boundary on (1 1 2), with a shift of 1/2[1 1 -1] in B2 RuAl"], "definition": "A segregation energy is that of the cell with the guest at a site, less that with it at the reference, 11.6 Å from the fault's middle. A negative one means that the fault binds the guest. As the clean fault relaxed, its two sides moved 0.5 Å sideways from the ideal structure's.", "method": "r²SCAN, with plane waves and PAW, in a fixed periodic cell of 160 sites, in which the faults lie 24 Å apart and the guest 8.4 Å from its images. The learned potential PET-MAD, which knows no charge, relaxed 15 starts, with the guest or its neighbours pushed off each site. r²SCAN relaxed every atom, from each ideal site, keeping each start's symmetry. The plane waves faded out smoothly about a cutoff of 450 eV, with Gaussian smearing of 0.2 eV, and energies are taken to zero width. It was relaxed on 3×3×1 k-points, and its energy is on 9×7×2. The DFT code's search for lower electronic states ran on each final structure, on the coarser mesh, and included magnetic ones. PBEsol and RPBE repeated the main sites as single points on r²SCAN's structures, at 360 and 360 eV. The structures were scaled by 0.998 for PBEsol and 1.013 for RPBE, which brings the pure host to that functional's own volume. There is no spin–orbit coupling, and no vibration or temperature. Neighbours are listed out to 3.15 Å, or to 1.22 times the nearest one's distance if that is more.", "known_errors": "These segregation energies haven't been checked against measurements. Wider or longer cells, or denser k-meshes, moved the energies of ten substitutional solutes in nonmagnetic elemental metals by 0.005 eV (5%) on average, and at most by 0.02. Larger cells weren't tried in compounds. A search with three times the starts and no symmetry changed one of 13 cases drawn at random, none of them an interstitial, by over 0.01 eV. That was Ni in TiN, by 0.06, which can leave its site in several directions. A metal's expansion is an estimate, corrected by the finer mesh's stress and a guessed stiffness, and can differ by 0.05 Å from its relaxed structure's.", "segregation_energy_on_the_site_nearest_the_fault's_middle_eV": {"r2SCAN": -0.978, "PBEsol": -1.012, "RPBE": -0.924}, "agreement": "The methods agree on the sign. They span 0.088, or 9% of their mean size.", "sites": [{"height_ang": -0.59, "segregation_energy_eV": {"r2SCAN": -0.978, "PBEsol": -1.012, "RPBE": -0.924}, "r2SCAN": {"without_the_guest": {"neighbours_ang": "2 Ru at 2.499, 1 Al at 2.580, 1 Al at 2.591, 1 Al at 2.643, 2 Al at 2.650, 1 Ru at 2.697, 2 Ru at 2.894, 1 Al at 2.903, 1 Ru at 2.975", "bader_charge_e": -1.26}, "neighbours_ang": "2 Ru at 2.495, 1 Ru at 2.562, 1 Al at 2.715, 1 Al at 2.737, 2 Al at 2.773, 1 Ru at 2.871, 1 Al at 2.874, 1 Al at 2.905, 2 Ru at 3.043, 2 Al at 3.141", "move_off_the_site_ang": 0.22, "bader_charge_e": 0.77, "segregation_on_the_coarser_mesh_eV": -0.977}}, {"height_ang": -1.69, "segregation_energy_eV": {"r2SCAN": 0.459, "PBEsol": 0.369, "RPBE": 0.389}, "r2SCAN": {"without_the_guest": {"neighbours_ang": "2 Al at 2.511, 1 Al at 2.589, 1 Al at 2.594, 2 Al at 2.648, 1 Ru at 2.697, 1 Al at 2.722, 1 Al at 2.814, 2 Ru at 2.894, 1 Ru at 3.060, 2 Ru at 3.076", "bader_charge_e": -2.3}, "neighbours_ang": "1 Ru at 2.580, 1 Al at 2.663, 1 Ru at 2.712, 2 Al at 2.716, 2 Al at 2.764, 1 Al at 2.788, 1 Al at 2.805, 2 Ru at 2.862, 2 Ru at 2.961", "move_off_the_site_ang": 0.26, "bader_charge_e": 0.67, "segregation_on_the_coarser_mesh_eV": 0.462}}, {"height_ang": -3.02, "segregation_energy_eV": {"r2SCAN": 0.545}, "r2SCAN": {"without_the_guest": {"neighbours_ang": "1 Al at 2.486, 2 Al at 2.516, 1 Al at 2.580, 3 Al at 2.590, 1 Al at 2.602, 1 Ru at 2.975, 2 Ru at 2.997, 1 Ru at 3.002, 2 Ru at 3.076", "bader_charge_e": -2.39}, "neighbours_ang": "2 Ru at 2.670, 1 Al at 2.679, 1 Ru at 2.685, 1 Al at 2.696, 2 Al at 2.726, 2 Al at 2.732, 1 Al at 2.770, 1 Al at 2.796, 1 Ru at 3.033, 2 Ru at 3.177", "move_off_the_site_ang": 0.22, "bader_charge_e": 0.65, "segregation_on_the_coarser_mesh_eV": 0.55}}, {"height_ang": -10.35, "segregation_energy_eV": {"r2SCAN": -0.02}, "r2SCAN": {"without_the_guest": {"neighbours_ang": "8 Al at 2.583, 6 Ru at 2.983", "bader_charge_e": -2.12}, "neighbours_ang": "1 Al at 2.736, 1 Al at 2.742, 2 Al at 2.764, 3 Al at 2.771, 1 Al at 2.779, 1 Ru at 2.818, 4 Ru at 2.827, 1 Ru at 2.853", "move_off_the_site_ang": 0.01, "bader_charge_e": 0.77, "segregation_on_the_coarser_mesh_eV": -0.024}}, {"height_ang": -11.57, "role": "the reference", "stands_at_eV": 0.0, "r2SCAN": {"without_the_guest": {"neighbours_ang": "8 Al at 2.583, 6 Ru at 2.983", "bader_charge_e": -2.12}, "neighbours_ang": "2 Al at 2.739, 4 Al at 2.765, 2 Al at 2.779, 3 Ru at 2.824, 2 Ru at 2.835, 1 Ru at 2.841", "move_off_the_site_ang": 0.01, "bader_charge_e": 0.77}}], "relaxation_volume_at_the_reference_from_the_cell's_pressure_r2SCAN_ang3": 7.1, "clean_fault_r2SCAN": {"energy_mJ_per_m2": 942, "expansion_along_the_normal_ang": 0.1, "volume_for_each_site_ang3": 13.33}, "perfect_crystal_r2SCAN": {"space_group": "Pm-3m (221)", "unstrained_cell_to_which_the_indices_refer": {"a_ang": 2.983, "b_ang": 2.983, "c_ang": 2.983, "alpha": 90.0, "beta": 90.0, "gamma": 90.0}, "bulk_modulus_at_fixed_shape_and_sites_GPa": 220}, "structures_r2SCAN": {"about": "The atoms are those nearest the guest, in Å from it, with z along the fault's normal.", "cell_ang": [[8.438, 0.0, 0.0], [0.0, 10.334, 0.0], [0.0, -1.344, 24.459]], "at_a_height_of_-0.59_ang": ["Ta 0.000 0.000 0.000", "Ru 2.117 0.629 1.162", "Ru -2.117 0.629 1.162", "Ru 0.000 -1.109 2.309", "Al 0.000 -2.709 -0.173", "Al 0.000 2.723 -0.283", "Al 2.207 -0.790 -1.483", "Al -2.207 -0.790 -1.483", "Ru 0.000 -1.534 -2.428", "Al 0.000 1.053 -2.675", "Al 0.000 1.520 2.476", "Ru 2.107 1.795 -1.266", "Ru -2.107 1.795 -1.266", "Al 2.112 -1.965 1.241", "Al -2.112 -1.965 1.241", "Al 2.088 3.211 1.253", "Al -2.088 3.211 1.253", "Ru 2.127 -3.384 -1.261", "Ru -2.127 -3.384 -1.261", "Ru 4.219 0.139 -0.162", "Al 2.116 -0.281 3.649", "Al -2.116 -0.281 3.649", "Ru 2.104 0.149 -3.826", "Ru -2.104 0.149 -3.826", "Ru 0.000 3.604 -2.599", "Al 0.000 -3.687 2.500", "Ru 0.000 4.111 2.297", "Ru 2.103 2.313 3.593", "Ru -2.103 2.313 3.593"], "at_the_reference": ["Ta 0.000 0.000 0.000", "Al 0.000 2.738 -0.009", "Al 0.000 -2.739 -0.009", "Al -2.255 0.931 1.300", "Al 2.255 0.931 1.300", "Al -2.251 -0.928 -1.316", "Al 2.251 -0.928 -1.316", "Al 0.000 -0.929 2.617", "Al 0.000 0.926 -2.622", "Ru 0.000 1.627 2.307", "Ru -2.001 -1.627 1.152", "Ru 2.001 -1.627 1.152", "Ru -2.004 1.630 -1.167", "Ru 2.004 1.630 -1.167", "Ru 0.000 -1.631 -2.327", "Ru 4.219 -0.001 -0.006", "Ru -2.117 0.006 3.669", "Ru 2.117 0.006 3.669", "Ru 0.000 -3.461 2.444", "Ru -2.116 3.465 1.220", "Ru 2.116 3.465 1.220", "Ru -2.117 -3.463 -1.236", "Ru 2.117 -3.463 -1.236", "Ru 0.000 3.462 -2.458", "Ru -2.118 -0.002 -3.685", "Ru 2.118 -0.002 -3.685"]}, "run_times": ["r²SCAN relaxation of the perfect crystal, in the DFT code (2 atoms): 15 s on 8 vCPUs (AMD EPYC).", "a search of a boundary's structures on the learned potential PET-MAD (40 atoms): 31 s on 16 vCPUs (Intel Xeon).", "r²SCAN relaxation of a fault, with single points of it and of the perfect crystal, in the DFT code (40 atoms): 887 s on 16 vCPUs (AMD EPYC).", "a search of a guest's sites and forms on the learned potential PET-MAD (160 atoms): 65 s on 16 vCPUs (AMD EPYC).", "r²SCAN runs of the wide cell without a guest, in the DFT code, 2 runs (160 atoms): 134 to 278 s each on 16 vCPUs (AMD EPYC, AMD EPYC 9R45).", "r²SCAN relaxation and single point of a guest at one site, in the DFT code, 5 runs (160 atoms): 899 to 2,554 s each on 16 vCPUs (AMD EPYC, AMD EPYC 9755, AMD EPYC 9R45, Intel Xeon 6975P-C).", "PBEsol search for the perfect crystal's volume, in the DFT code (2 atoms): 6 s on 8 vCPUs (AMD EPYC).", "PBEsol single points on r²SCAN's structures, in the DFT code, 3 runs (160 atoms): 709 to 1,189 s each on 16 vCPUs (AMD EPYC 9755, Intel Xeon).", "RPBE search for the perfect crystal's volume, in the DFT code (2 atoms): 9 s on 8 vCPUs (AMD EPYC).", "RPBE single points on r²SCAN's structures, in the DFT code, 3 runs (160 atoms): 778 to 821 s each on 16 vCPUs (AMD EPYC 9755, Intel Xeon)."]}